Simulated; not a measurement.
{"formula": "Rh3AuGe4", "space_group": "Pm", "property": "Bader charges", "method": {"name": "r²SCAN, with Bader's analysis of the density", "program": "our DFT code", "known_error": "In our tests on over 100 crystals, our DFT code's and VASP's mean charges of an element differed by 0.01 e in the median, and by about 0.3 e at most, in perchlorates, where our DFT code's match a calculation with all the electrons."}, "notes": ["Sites are numbered by element in the order of the structure's list, and are given only where an element's atoms differ by 0.05 e or more.", "A Bader charge is not an oxidation state: in a salt it's usually smaller, and in an alloy it also counts how the atoms share the space.", "Our own script averages the atoms' charges, and gives any maximum of the density on a bond between two like atoms of a non-metal or metalloid to those atoms.", "Electrons between the atoms, as in an electride, count as an atom's unless the density has a maximum there.", "The values leave out spin–orbit coupling."], "values": {"mean_charges_e": {"Rh": -0.41, "Au": -0.52, "Ge": 0.44}, "charges_of_unlike_sites_e": {"Rh1": -0.39, "Rh2": -0.47, "Rh3": -0.39}, "mean_basin_volumes_Å3": {"Rh": 16.7, "Au": 19.8, "Ge": 14.3}}, "structure": {"cell": {"a": 5.579, "b": 3.615, "c": 6.294, "beta": 90.6}, "sites": [["Rh", "1a", 0, 0, 0], ["Rh", "1a", 0.4971, 0, 0.9057], ["Rh", "1b", 0.4998, 0.5, 0.5117], ["Au", "1b", 0.0048, 0.5, 0.397], ["Ge", "1a", 0.3341, 0, 0.2771], ["Ge", "1a", 0.7974, 0, 0.6366], ["Ge", "1b", 0.2018, 0.5, 0.8005], ["Ge", "1b", 0.6847, 0.5, 0.1142]], "relaxed_in": "r²SCAN", "starting_structure": "a guess, made by putting other elements into another crystal's structure, and relaxing or resizing it with learned potentials"}, "ground_state": {"method": "r²SCAN", "program": "our DFT code", "energy_above_hull_meV_per_atom": 0, "magnetic_order": "none"}, "run_times": {"this_property": ["Our DFT code, r²SCAN single point with Bader charges (8 atoms, 672 k-points): 21 s on 16 vCPUs (AMD EPYC)."]}}